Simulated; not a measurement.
{"material": "Pm-3m ZrIr₃(111) on P3₁21 GeO₂(10-10)", "family": "metals on semiconductors and insulators", "design": {"substrate": "GeO2 P3_121", "film": "ZrIr3", "fit": 1}, "method": "One abrupt interface between two stoichiometric slabs in vacuum, at 0 K, with the film strained to the substrate. Indices are on the axes of each space group's standard setting. Each crystal was relaxed beforehand in r²SCAN+rVV10 in VASP. The learned potential PET-MAD ranked its faces and endings, and with D3 chose the arrangement, and but for magnetic metals and some other magnets set the film's thinning and inner displacements and each slab's far face, which DFT holds as they are. r²SCAN+rVV10 in our DFT code (PAW, 480 eV, dipole correction) relaxed up to 6 Å on each side of the interface, and the same atoms of each slab alone, for up to three pairs of endings. The values are those of the pair with the highest work of separation less the cost of its two cuts, which is the potential's less what the bare slabs gain in DFT. That pair's bare substrate is then looked up in a table, made once beforehand, of the slabs that this library's calculations relaxed for the same cut of that face. The lowest in the same cell and on the same k-mesh is taken, unless one on another mesh, or in a smaller cell that tiles this one, is clearly lower. Any with more paired anions is passed over. The table's slab is run as it stands, in this cell and on this k-mesh, and here it's 0.42 J/m² lower than the search's own. So the work of separation, the substrate's bare levels and the dipole are that slab's. The bare film is the search's own, and may not be its lowest. The field that carries the joined cell's band edges to the interface is still fitted with the search's own slab. Band edges are those of the unstrained bulk crystals in HSE06, plus any spin–orbit shift, lined up by the atoms' potentials in each slab's middle, and followed to the interface along any field there. The spin–orbit shifts of GeO₂ are from r²SCAN in VASP.", "check_against_measurements": {"summary": "The barriers were compared with published measurements on 249 pairs, whatever face was measured and with a pair's two barriers related by its measured gap, and were 0.45 eV off for electrons and 0.53 for holes (root mean square), with the largest misses on wide gaps. Their differences between two substrates under one metal beat predicting none, though for electrons only narrowly without the gaps of over 5 eV, but those between two metals on one substrate didn't: they were 0.44 eV off against 0.38, though 70% of those measured at 0.2 eV or more had the right sign. The works were compared with those of 62 pairs, mostly from liquid drops on ceramics or glass and then raised by 28% (the median by which the solid metals' calculated surface energies exceed their liquids' measured surface tensions), and were 0.76 J/m² too high on average, most of all on nitrides, SiC and diamond, and their differences were worse than predicting none (1.04 against 0.54 J/m²). The dipole is unchecked. Where two metals' barriers were calculated to differ by 0.65 eV or more, the measured difference was typically a third of that, so a ranking of metals is the calculation's, and may not hold in real contacts. The 25 electron barriers that were calculated at 0.6 eV or less, with 1.5 eV or more for holes, were 0.5 eV too low on average. About a fifth of the library was added after this comparison: most of its magnets, ordered alloys and semimetals, every crystal of over 24 atoms, and those with Pr, Nd or a noble gas. Eleven electron barriers with those metals, seven of them Cr's, were then 0.77 eV off, or 0.43 without Cr on BN, which was 2.2 eV too low. Three more were stopped unfinished.", "properties": {"electron barrier": {"bar": "missed, with an error in a change of substrate of 0.63 eV, against a bar of 0.40 and 1.31 for predicting no change", "least_change_taken_as_resolved": "0.65 eV"}, "hole barrier": {"bar": "missed, with an error in a change of substrate of 0.80 eV, against a bar of 0.40 and 1.71 for predicting no change", "least_change_taken_as_resolved": "0.8 eV"}}, "failed": {"a barrier's change between two metals on one substrate": "an error of 0.44 eV, against a bar of 0.40 and 0.38 for predicting no change", "work of separation": "an error in a change of 1.04 J/m², against a bar of 0.45 and 0.54 for predicting no change"}}, "known_limit": "Against measurements of liquid metals on crystals with a gap, this method's works of separation did worse than predicting no change. They are those of ideal, clean faces, and can be many times the measured ones, above all on diamond, SiC and nitrides.", "warnings": ["Nothing tests how far the two crystals would react in time, or whether this interface could be grown. Other faces, endings or oxygen contents can give very different values."], "caution": "Some of these results are doubtful; see the notes after them.", "substrate": {"formula": "GeO2", "space_group": "P3_121", "lattice_lengths_A": [4.927, 4.927, 5.651], "face": "(10-10)", "cells_in_the_ending": 1, "outer_planes_before_relaxing": "O, GeO at 0.5 Å, GeO at 1.2 Å, O at 1.6 Å", "on_the_relaxed_bare_face": "each element's outermost atom lies at a depth of 0.0 Å for O and 0.6 Å for Ge", "hse06_gap_eV": 5.43, "r2scan_rvv10_gap_without_spin_orbit_coupling_eV": 4.14, "spin_orbit_coupling_included": true, "bare_ionisation_energy_eV": 9.72, "bare_electron_affinity_eV": 4.28}, "film": {"formula": "ZrIr3", "space_group": "Pm-3m", "lattice_lengths_A": [3.943, 3.943, 3.943], "face": "(111)", "cells_in_the_ending": 1, "outer_planes_before_relaxing": "ZrIr₃, ZrIr₃ at 2.3 Å", "on_the_relaxed_bare_face": "each element's outermost atom lies at a depth of 0.0 Å for Zr and 0.1 Å for Ir", "note": "The lattice lengths are the unstrained crystal's, and the bare levels the strained film's.", "bare_work_function_eV": 4.75}, "fit": "2 cells of ZrIr₃(111) on 2 of GeO₂(10-10), with [10-1] along [0001], in 55.7 Å² and 138 atoms; the film is strained by +2.0% and +1.3% in the plane and −0.6% along its normal", "values": {"electron_barrier_eV": 1.56, "hole_barrier_eV": 3.87, "work_of_separation_J_per_m2": 2.73, "shortest_distance_across_A": 2.1, "interface_dipole_eV": -1.1}, "standard_errors": {}, "definitions": {"electron_barrier_eV": "The substrate's conduction edge less the Fermi level.", "hole_barrier_eV": "The Fermi level less the substrate's valence edge.", "work_of_separation_J_per_m2": "The energy to part the interface into two relaxed slabs, with the film still strained.", "shortest_distance_across_A": "The shortest distance between an atom of the substrate and one of the film.", "interface_dipole_eV": "How far joining raises the film's levels against the substrate's, from where a common vacuum level puts them."}, "search": ["the learned potential PET-MAD, with D3's dispersion, relaxed 32 placings of 2 pairs of endings, and has a work of separation of 3.16 J/m² for this one, against its own bare slabs", "GeO₂ ends, before relaxing and in one cell of its face, in O, GeO at 0.5 Å, GeO at 1.2 Å, O at 1.6 Å", "ZrIr₃ ends, before relaxing and in one cell of its face, in ZrIr₃, ZrIr₃ at 2.3 Å"], "other_endings": ["with GeO₂ ending in O, Ge at 0.4 Å, O at 0.7 Å, O at 1.7 Å, the search's own cells rank 1.33 J/m² behind in the same DFT, and that pair was taken no further"], "bonding": "shortest distance across 2.10 Å (Zr–O, the film's atom first); contacts within 1.17 times their covalent radii and 0.7 Å of both atoms' shortest: Zr–O 5.4 per nm² at 2.10–2.28 Å, Ir–O 7.2 per nm² at 2.19–2.34 Å, Ir–Ge 3.6 per nm² at 2.36–2.37 Å", "structure": {"cell_A": [[0.0, 5.651, 0.0], [-9.855, 0.0, 0.0], [0.0, 0.0, 46.08]], "symbols": "O Ge O O O Ge Ge O O O Ge O O O Ge Ge O O O Ge O O O Ge Ge O O O Ge O O O Ge Ge O O O Ge O O O Ge Ge O O O Ge O O O Ge Ge O O O Ge O O O Ge Ge O O O Ge O O O Ge Ge O O O Ge O O O Ge Ge O O O Ge O O O Ge Ge O O Zr Ir Ir Ir Zr Ir Ir Ir Zr Ir Ir Ir Zr Ir Ir Ir Zr Ir Ir Ir Zr Ir Ir Ir Zr Ir Ir Ir Zr Ir Ir Ir Zr Ir Ir Ir Zr Ir Ir Ir Zr Ir Ir Ir Zr Ir Ir Ir", "substrate_atoms": 90, "positions_from_the_learned_potential_A": [[-1.49, 0.48, 6.71], [-5.71, 1.82, 7.61], [-0.94, 3.28, 6.68], [-4.06, 1.38, 7.96], [-3.21, 4.32, 8.09], [-1.56, 4.62, 7.6], [-4.01, 5.58, 8.98], [-0.71, 4.97, 9.13], [-1.47, 2.23, 9.15], [-3.31, 0.4, 10.48], [-2.27, 1.8, 10.63], [-3.22, 3.22, 10.98], [-1.17, 1.4, 11.94], [-0.56, 4.26, 12.29], [-3.83, 3.77, 12.52], [-1.36, 0.0, 12.98], [-3.02, 5.16, 13.21], [-3.63, 2.37, 13.56], [-0.74, 0.49, 14.53], [-4.66, 1.88, 14.88], [-0.74, 3.28, 15.24], [-3.63, 1.4, 16.2], [-3.02, 4.26, 16.55], [-1.36, 3.77, 16.79], [-3.83, 0.0, 17.25], [-0.56, 5.16, 17.48], [-1.17, 2.37, 17.83], [-3.2, 0.49, 18.8], [-2.2, 1.88, 19.15], [-3.2, 3.28, 19.5], [-1.17, 1.4, 20.47], [-0.56, 4.26, 20.82], [-3.83, 3.77, 21.06], [-1.36, 5.65, 21.5], [-3.02, 5.17, 21.72], [-3.69, 2.41, 22.16], [-0.74, 0.49, 23.07], [-4.77, 1.9, 23.42], [-0.93, 3.29, 23.7], [-3.91, 1.72, 24.9], [-3.02, 4.73, 24.78], [-1.54, 3.94, 25.19], [-3.71, 0.27, 25.91], [-0.56, 5.16, 26.08], [-1.79, 2.72, 26.45], [-6.41, 0.48, 6.71], [-0.78, 1.82, 7.61], [-5.86, 3.28, 6.68], [-8.99, 1.38, 7.96], [-8.13, 4.32, 8.09], [-6.49, 4.62, 7.6], [-8.94, 5.58, 8.98], [-5.63, 4.97, 9.13], [-6.39, 2.23, 9.15], [-8.24, 0.4, 10.48], [-7.2, 1.8, 10.63], [-8.15, 3.22, 10.98], [-6.1, 1.4, 11.94], [-5.49, 4.26, 12.29], [-8.75, 3.77, 12.52], [-6.29, 0.0, 12.98], [-7.95, 5.16, 13.21], [-8.56, 2.37, 13.56], [-5.66, 0.49, 14.53], [-9.59, 1.88, 14.88], [-5.66, 3.28, 15.24], [-8.56, 1.4, 16.2], [-7.95, 4.26, 16.55], [-6.29, 3.77, 16.79], [-8.75, 0.0, 17.25], [-5.49, 5.16, 17.48], [-6.1, 2.37, 17.83], [-8.13, 0.49, 18.8], [-7.13, 1.88, 19.15], [-8.13, 3.28, 19.5], [-6.1, 1.4, 20.47], [-5.49, 4.26, 20.82], [-8.75, 3.77, 21.06], [-6.3, 5.64, 21.48], [-7.95, 5.17, 21.72], [-8.6, 2.41, 22.16], [-5.65, 0.44, 23.06], [-9.7, 1.94, 23.43], [-5.95, 3.18, 23.69], [-8.87, 1.68, 24.94], [-8.02, 4.67, 24.8], [-6.47, 3.98, 25.11], [-8.67, 0.23, 25.94], [-5.46, 5.23, 25.89], [-6.56, 3.12, 26.7], [-8.9, 4.69, 39.4], [-6.43, 0.44, 39.4], [-8.9, 1.86, 39.4], [-6.44, 3.28, 39.4], [-7.27, 1.87, 37.23], [-9.72, 0.44, 37.21], [-7.27, 4.69, 37.21], [-9.72, 3.28, 37.21], [-0.7, 1.87, 34.94], [-8.09, 3.28, 34.94], [-0.7, 4.69, 34.94], [-8.09, 0.45, 34.94], [-8.92, 4.69, 32.67], [-6.45, 0.44, 32.69], [-8.92, 1.87, 32.7], [-6.45, 3.27, 32.7], [-7.27, 1.88, 30.47], [-9.75, 0.47, 30.43], [-7.24, 4.7, 30.41], [-9.75, 3.26, 30.39], [-0.73, 1.91, 28.07], [-8.1, 3.24, 28.25], [-0.64, 4.76, 28.27], [-8.11, 0.42, 28.24], [-3.97, 1.87, 39.4], [-1.51, 3.27, 39.4], [-3.97, 4.69, 39.4], [-1.51, 0.45, 39.4], [-2.34, 4.69, 37.23], [-4.8, 3.27, 37.21], [-2.34, 1.87, 37.21], [-4.8, 0.46, 37.21], [-5.63, 4.69, 34.94], [-3.16, 0.45, 34.94], [-5.63, 1.87, 34.94], [-3.16, 3.28, 34.94], [-3.99, 1.86, 32.67], [-1.52, 3.29, 32.7], [-3.99, 4.68, 32.68], [-1.53, 0.46, 32.68], [-2.35, 4.68, 30.42], [-4.79, 3.31, 30.37], [-2.31, 1.86, 30.4], [-4.84, 0.44, 30.4], [-5.65, 4.72, 28.03], [-3.21, 0.48, 28.24], [-5.65, 1.87, 28.25], [-3.14, 3.24, 28.21]], "relaxed_positions_A": [[-1.49, 0.48, 6.71], [-5.71, 1.82, 7.61], [-0.94, 3.28, 6.68], [-4.06, 1.38, 7.96], [-3.21, 4.32, 8.09], [-1.56, 4.62, 7.6], [-4.01, 5.58, 8.98], [-0.71, 4.97, 9.13], [-1.47, 2.23, 9.15], [-3.31, 0.4, 10.48], [-2.27, 1.8, 10.63], [-3.22, 3.22, 10.98], [-1.17, 1.4, 11.94], [-0.56, 4.26, 12.29], [-3.83, 3.77, 12.52], [-1.36, 0.0, 12.98], [-3.02, 5.16, 13.21], [-3.63, 2.37, 13.56], [-0.74, 0.49, 14.53], [-4.66, 1.88, 14.88], [-0.74, 3.28, 15.24], [-3.63, 1.4, 16.2], [-3.02, 4.26, 16.55], [-1.36, 3.77, 16.79], [-3.83, 0.0, 17.25], [-0.56, 5.16, 17.48], [-1.17, 2.37, 17.83], [-3.2, 0.49, 18.8], [-2.2, 1.88, 19.15], [-3.2, 3.28, 19.5], [-1.17, 1.4, 20.47], [-0.56, 4.26, 20.82], [-3.83, 3.77, 21.06], [-1.36, 5.65, 21.51], [-3.02, 5.18, 21.7], [-3.68, 2.4, 22.14], [-0.73, 0.5, 23.07], [-4.75, 1.9, 23.42], [-0.91, 3.29, 23.69], [-3.88, 1.7, 24.9], [-3.03, 4.69, 24.75], [-1.5, 4.0, 25.16], [-3.72, 0.22, 25.9], [-0.56, 5.28, 25.97], [-1.66, 2.84, 26.49], [-6.41, 0.48, 6.71], [-0.78, 1.82, 7.61], [-5.86, 3.28, 6.68], [-8.99, 1.38, 7.96], [-8.13, 4.32, 8.09], [-6.49, 4.62, 7.6], [-8.94, 5.58, 8.98], [-5.63, 4.97, 9.13], [-6.39, 2.23, 9.15], [-8.24, 0.4, 10.48], [-7.2, 1.8, 10.63], [-8.15, 3.22, 10.98], [-6.1, 1.4, 11.94], [-5.49, 4.26, 12.29], [-8.75, 3.77, 12.52], [-6.29, 0.0, 12.98], [-7.95, 5.16, 13.21], [-8.56, 2.37, 13.56], [-5.66, 0.49, 14.53], [-9.59, 1.88, 14.88], [-5.66, 3.28, 15.24], [-8.56, 1.4, 16.2], [-7.95, 4.26, 16.55], [-6.29, 3.77, 16.79], [-8.75, 0.0, 17.25], [-5.49, 5.16, 17.48], [-6.1, 2.37, 17.83], [-8.13, 0.49, 18.8], [-7.13, 1.88, 19.15], [-8.13, 3.28, 19.5], [-6.1, 1.4, 20.47], [-5.49, 4.26, 20.82], [-8.75, 3.77, 21.06], [-6.29, 5.65, 21.5], [-7.95, 5.18, 21.71], [-8.6, 2.39, 22.12], [-5.64, 0.44, 23.05], [-9.67, 1.95, 23.43], [-5.94, 3.18, 23.66], [-8.76, 1.71, 24.89], [-8.02, 4.68, 24.75], [-6.49, 3.95, 25.1], [-8.64, 0.24, 25.91], [-5.45, 5.18, 25.87], [-6.59, 3.05, 26.66], [-8.92, 4.63, 39.36], [-6.45, 0.38, 39.37], [-8.92, 1.8, 39.37], [-6.45, 3.22, 39.37], [-7.29, 1.81, 37.2], [-9.74, 0.38, 37.18], [-7.29, 4.63, 37.18], [-9.74, 3.22, 37.18], [-0.72, 1.81, 34.91], [-8.11, 3.22, 34.91], [-0.72, 4.63, 34.91], [-8.11, 0.39, 34.91], [-8.95, 4.63, 32.65], [-6.48, 0.38, 32.65], [-8.95, 1.81, 32.66], [-6.47, 3.2, 32.66], [-7.31, 1.82, 30.43], [-9.79, 0.41, 30.41], [-7.28, 4.64, 30.39], [-9.79, 3.19, 30.35], [-0.77, 1.79, 28.07], [-8.13, 3.18, 28.22], [-0.68, 4.68, 28.22], [-8.16, 0.35, 28.22], [-3.99, 1.81, 39.36], [-1.52, 3.21, 39.37], [-3.99, 4.63, 39.37], [-1.53, 0.39, 39.37], [-2.36, 4.63, 37.2], [-4.81, 3.21, 37.18], [-2.36, 1.8, 37.18], [-4.81, 0.4, 37.18], [-5.64, 4.63, 34.91], [-3.18, 0.39, 34.91], [-5.64, 1.81, 34.91], [-3.18, 3.22, 34.91], [-4.02, 1.8, 32.65], [-1.55, 3.23, 32.66], [-4.02, 4.62, 32.65], [-1.56, 0.41, 32.65], [-2.38, 4.61, 30.39], [-4.84, 3.25, 30.36], [-2.34, 1.79, 30.39], [-4.87, 0.38, 30.38], [-5.68, 4.64, 28.03], [-3.26, 0.45, 28.21], [-5.69, 1.8, 28.23], [-3.19, 3.22, 28.2]], "largest_force_eV_per_A": 0.05}, "notes_on_the_results": {"warnings": ["Alone, the slab of GeO₂ has rearranged, moving an atom of O by 2.2 Å. Its bare levels are that slab's, and the work is measured against it.", "The method joins the film to the table's slab again only where under 0.5 J/m² of work is left, so this joined cell is the search's own, and may not be the lowest. A lower one would have a higher work, and could have another line-up and dipole.", "The comparison with measurements had each search's own bare slabs and joined cell, so it doesn't test a work that is found this way."]}, "run_times": ["structure search with the learned potential PET-MAD and D3 (138 atoms): 582 s on 16 vCPUs (AMD EPYC).", "r²SCAN+rVV10 potentials and edges of a bulk crystal in our DFT code (9 atoms): 4 s on 16 vCPUs (AMD EPYC).", "HSE06 band edges of a bulk crystal in our DFT code (9 atoms): 9 s on 16 vCPUs (AMD EPYC).", "r²SCAN+rVV10 relaxation of a slab in our DFT code, 5 runs (48 to 138 atoms): 97 to 1,150 s each on 16 vCPUs (Intel Xeon).", "r²SCAN+rVV10 single point of a slab in our DFT code, 2 runs (138 atoms): 174 to 354 s each on 60 vCPUs (AMD EPYC, Intel Xeon).", "r²SCAN+rVV10 single point of a slab in our DFT code, 3 runs (48 to 90 atoms): 66 to 108 s each on 16 vCPUs (AMD EPYC, Intel Xeon).", "r²SCAN+rVV10 single point of the table's slab in our DFT code (90 atoms): 89 s on 16 vCPUs (Intel Xeon).", "HSE06 band edges of GeO₂, at listed points and over the zone, in our DFT code (9 atoms): 12 s on 16 vCPUs (Intel Xeon)."]}